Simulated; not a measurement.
{"material": "P2₁/c Bi₂O₃(010) on P6₃mc AlN(11-20)", "family": "junctions of semiconductors and insulators", "design": {"substrate": "AlN", "film": "Bi2O3", "fit": 1}, "method": "One abrupt interface between two stoichiometric slabs in vacuum, at 0 K, with the film strained to the substrate. Indices are on the axes of each space group's standard setting. Each crystal was relaxed beforehand in r²SCAN+rVV10 in VASP. The learned potential PET-MAD ranked its faces and endings, and with D3 chose the arrangement, and but for magnetic metals and some other magnets set the film's thinning and inner displacements and each slab's far face, which DFT holds as they are. r²SCAN+rVV10 in our DFT code (PAW, 480 eV, dipole correction) relaxed up to 6 Å on each side of the interface, and the same atoms of each slab alone, for up to three pairs of endings. The values are those of the pair with the highest work of separation less the cost of its two cuts, which is the potential's less what the bare slabs gain in DFT. Band edges are those of the unstrained bulk crystals in HSE06, plus any spin–orbit shift, lined up by the atoms' potentials in each slab's middle, and followed to the interface along any field there. The spin–orbit shifts of Bi₂O₃ are HSE06's own, on that build. They're how far the whole zone's edges move, against the mean potential, when the coupling is turned on.", "check_against_measurements": {"summary": "The valence offsets were compared with published measurements on 103 pairs, whatever face was measured, and the conduction offsets on 40, many of them derived from measured gaps. They were 0.91 and 0.93 eV off (root mean square). Half of the valence offsets were within 0.38 eV, but 19 missed by over 1 eV, and the worst by 3.9 eV. Sorted afterwards, those with a face that is said to be made neutral by a partly filled plane, or with a warning of a field, did no better than predicting no change, and those with a gap of over 6 eV were about 1.2 eV off. The work and the dipole are unchecked. About a fifth of the library was added after this comparison: most of its magnets, ordered alloys and semimetals, every crystal of over 24 atoms, and those with Pr, Nd or a noble gas.", "properties": {"valence offset": {"bar": "missed, with a mean error in a change of 0.92 eV, against a bar of 0.35 and 1.76 for predicting no change", "least_change_taken_as_resolved": "0.95 eV"}, "conduction offset": {"bar": "missed, with a mean error in a change of 0.70 eV, against a bar of 0.35 and 1.42 for predicting no change", "least_change_taken_as_resolved": "0.95 eV"}}}, "warnings": ["Nothing tests how far the two crystals would react in time, or whether this interface could be grown. Other faces, endings or oxygen contents can give very different values."], "caution": "Some of these results are doubtful; see the notes after them.", "substrate": {"formula": "AlN", "space_group": "P6_3mc", "lattice_lengths_A": [3.102, 3.102, 4.972], "face": "(11-20)", "cells_in_the_ending": 1, "outer_planes_before_relaxing": "Al₂N₂, Al₂N₂ at 1.6 Å", "on_the_relaxed_bare_face": "each element's outermost atom lies at a depth of 0.0 Å for N and 0.2 Å for Al", "hse06_gap_eV": 5.64, "r2scan_rvv10_gap_without_spin_orbit_coupling_eV": 4.88, "spin_orbit_coupling_included": false, "bare_ionisation_energy_eV": 6.85, "bare_electron_affinity_eV": 1.2}, "film": {"formula": "Bi2O3", "space_group": "P2_1/c", "lattice_lengths_A": [5.869, 8.058, 7.445], "face": "(010)", "cells_in_the_ending": 1, "outer_planes_before_relaxing": "BiO, BiO₂ at 1.3 Å, BiO₂ at 2.0 Å", "on_the_relaxed_bare_face": "each element's outermost atom lies at a depth of 0.0 Å for O and 0.1 Å for Bi", "note": "The lattice lengths are the unstrained crystal's, and the bare levels the strained film's.", "hse06_gap_eV": 2.94, "r2scan_rvv10_gap_without_spin_orbit_coupling_eV": 2.6, "spin_orbit_coupling_included": true, "bare_ionisation_energy_eV": 5.73, "bare_electron_affinity_eV": 2.79}, "fit": "2 cells of Bi₂O₃(010) on 3 of AlN(11-20), with [001] along [1-101], in 80.1 Å² and 244 atoms; the film is strained by +1.1% and −1.7% in the plane and +0.0% along its normal", "values": {"valence_offset_eV": 0.39, "conduction_offset_eV": -2.31, "work_of_separation_J_per_m2": 1.25, "shortest_distance_across_A": 1.77, "interface_dipole_eV": -0.72, "alignment": "straddling (type I), with the lower conduction edge in Bi₂O₃ and the higher valence edge in Bi₂O₃"}, "standard_errors": {}, "definitions": {"valence_offset_eV": "The film's valence edge less the substrate's.", "conduction_offset_eV": "The film's conduction edge less the substrate's.", "work_of_separation_J_per_m2": "The energy to part the interface into two relaxed slabs, with the film still strained.", "shortest_distance_across_A": "The shortest distance between an atom of the substrate and one of the film.", "interface_dipole_eV": "How far joining raises the film's levels against the substrate's, from where a common vacuum level puts them."}, "search": ["the learned potential PET-MAD, with D3's dispersion, relaxed 32 placings, and has a work of separation of 1.32 J/m² for this one", "AlN ends, before relaxing and in one cell of its face, in Al₂N₂, Al₂N₂ at 1.6 Å", "Bi₂O₃ ends, before relaxing and in one cell of its face, in BiO, BiO₂ at 1.3 Å, BiO₂ at 2.0 Å"], "other_endings": [], "bonding": "shortest distance across 1.77 Å (O–Al, the film's atom first); contacts within 1.17 times their covalent radii and 0.7 Å of both atoms' shortest: O–Al 3.7 per nm² at 1.77–1.85 Å, Bi–N 2.5 per nm² at 2.35–2.55 Å, Bi–Al 1.2 per nm² at 2.88 Å", "structure": {"cell_A": [[4.972, 5.372, 0.0], [-9.944, 5.372, 0.0], [0.0, 0.0, 51.2]], "symbols": "Al Al N N Al Al N N Al Al N N Al Al N N Al Al N N Al Al N N Al Al N N Al Al N N Al Al N N Al Al N N Al Al N N Al Al N N Al Al N N Al Al N N Al Al N N Al Al N N Al Al N N Al Al N N Al Al N N Al Al N N Al Al N N Al Al N N Al Al N N Al Al N N Al Al N N Al Al N N Al Al N N Al Al N N Al Al N N Al Al N N Al Al N N Al Al N N Al Al N N Al Al N N Al Al N N Al Al N N O Bi O Bi O O Bi O Bi O O Bi O Bi O O Bi O Bi O O Bi O Bi O O Bi O Bi O O Bi O Bi O O Bi O Bi O O Bi O Bi O O Bi O Bi O O Bi O Bi O O Bi O Bi O O Bi O Bi O O Bi O Bi O O Bi O Bi O O Bi O Bi O O Bi O Bi O O Bi O Bi O O Bi O Bi O O Bi O Bi O", "substrate_atoms": 144, "positions_from_the_learned_potential_A": [[-0.1, 6.11, 6.88], [-7.56, 4.64, 6.88], [-1.86, 6.27, 6.71], [-4.35, 9.85, 6.71], [-4.97, 3.57, 8.19], [-2.48, 7.18, 8.19], [-1.89, 8.95, 8.23], [-4.38, 7.16, 8.23], [-0.01, 6.26, 9.8], [-7.47, 4.48, 9.8], [-1.91, 6.28, 9.78], [-4.39, 9.84, 9.78], [-4.98, 3.58, 11.34], [-2.49, 7.17, 11.34], [-1.9, 8.95, 11.34], [-4.39, 7.16, 11.34], [-0.01, 6.27, 12.88], [-7.47, 4.48, 12.88], [-1.91, 6.27, 12.88], [-4.39, 9.85, 12.88], [-4.98, 3.58, 14.44], [-2.49, 7.16, 14.44], [-1.91, 8.95, 14.44], [-4.39, 7.16, 14.44], [-0.01, 6.27, 15.99], [-7.47, 4.48, 15.99], [-1.91, 6.27, 15.99], [-4.39, 9.85, 15.99], [-4.98, 3.58, 17.54], [-2.49, 7.16, 17.54], [-1.91, 8.95, 17.54], [-4.39, 7.16, 17.54], [-0.01, 6.26, 19.09], [-7.46, 4.48, 19.08], [-1.91, 6.27, 19.09], [-4.38, 9.85, 19.08], [-4.97, 3.57, 20.6], [-2.49, 7.17, 20.65], [-1.9, 8.96, 20.63], [-4.39, 7.16, 20.65], [-0.01, 6.24, 22.23], [-7.47, 4.5, 22.18], [-1.91, 6.29, 22.22], [-4.39, 9.84, 22.16], [-5.11, 3.39, 23.49], [-2.52, 7.21, 23.77], [-1.92, 8.98, 23.71], [-4.39, 7.13, 23.74], [-5.07, 6.11, 6.88], [2.38, 4.64, 6.88], [-6.84, 6.27, 6.71], [0.62, 4.48, 6.71], [-4.97, 8.94, 8.19], [-7.46, 7.18, 8.19], [3.08, 3.58, 8.23], [0.59, 1.79, 8.23], [-4.98, 6.26, 9.8], [2.48, 4.48, 9.8], [-6.88, 6.28, 9.78], [0.58, 4.47, 9.78], [-4.98, 8.95, 11.34], [-7.47, 7.17, 11.34], [3.07, 3.58, 11.34], [0.58, 1.79, 11.34], [-4.98, 6.27, 12.88], [2.48, 4.48, 12.88], [-6.88, 6.27, 12.88], [0.58, 4.48, 12.88], [-4.98, 8.95, 14.44], [-7.47, 7.16, 14.44], [3.07, 3.58, 14.44], [0.58, 1.79, 14.44], [-4.98, 6.27, 15.99], [2.48, 4.48, 15.99], [-6.88, 6.27, 15.99], [0.58, 4.48, 15.99], [-4.98, 8.95, 17.54], [-7.47, 7.16, 17.54], [3.07, 3.58, 17.54], [0.58, 1.79, 17.54], [-4.98, 6.27, 19.09], [2.47, 4.47, 19.08], [-6.88, 6.27, 19.09], [0.57, 4.47, 19.1], [-4.99, 8.95, 20.59], [-7.47, 7.17, 20.65], [3.06, 3.59, 20.63], [0.58, 1.78, 20.65], [-4.99, 6.24, 22.21], [2.46, 4.48, 22.21], [-6.88, 6.28, 22.21], [0.58, 4.47, 22.23], [-5.16, 8.74, 23.42], [-7.53, 7.26, 23.74], [3.06, 3.61, 23.73], [0.59, 1.76, 23.76], [-0.1, 0.73, 6.88], [-2.59, 4.64, 6.88], [3.11, 6.27, 6.71], [-4.35, 4.48, 6.71], [0.0, 3.57, 8.19], [-2.48, 1.8, 8.19], [-1.89, 3.58, 8.23], [0.59, 7.16, 8.23], [-0.01, 0.89, 9.8], [-2.49, 4.48, 9.8], [3.06, 6.28, 9.78], [-4.39, 4.47, 9.78], [-0.01, 3.58, 11.34], [-2.49, 1.79, 11.34], [-1.9, 3.58, 11.34], [0.58, 7.16, 11.34], [-0.01, 0.9, 12.88], [-2.49, 4.48, 12.88], [3.07, 6.27, 12.88], [-4.39, 4.48, 12.88], [-0.01, 3.58, 14.44], [-2.49, 1.79, 14.44], [-1.91, 3.58, 14.44], [0.58, 7.16, 14.44], [-0.01, 0.9, 15.99], [-2.49, 4.48, 15.99], [3.07, 6.27, 15.99], [-4.39, 4.48, 15.99], [-0.01, 3.58, 17.54], [-2.49, 1.79, 17.54], [-1.91, 3.58, 17.54], [0.58, 7.16, 17.54], [-0.0, 0.9, 19.09], [-2.49, 4.48, 19.08], [3.07, 6.26, 19.07], [-4.39, 4.48, 19.08], [-0.01, 3.57, 20.66], [-2.49, 1.79, 20.59], [-1.91, 3.58, 20.62], [0.58, 7.15, 20.64], [0.01, 0.91, 22.24], [-2.48, 4.51, 22.16], [3.09, 6.24, 22.14], [-4.38, 4.47, 22.19], [0.02, 3.51, 23.79], [-2.57, 1.93, 23.44], [-1.82, 3.55, 23.6], [0.65, 7.18, 23.68], [-5.38, 6.12, 44.49], [-5.26, 8.2, 44.42], [-4.62, 3.13, 43.45], [-1.84, 7.58, 43.3], [-2.6, 5.09, 43.16], [-4.09, 7.86, 42.67], [-4.87, 5.17, 42.67], [-6.96, 4.21, 42.54], [-1.46, 4.53, 41.47], [-1.27, 6.83, 41.42], [-3.69, 4.07, 40.47], [1.11, 7.26, 40.39], [-4.45, 6.99, 39.3], [-2.23, 7.82, 39.27], [-6.51, 5.11, 39.16], [-0.02, 7.7, 38.63], [-4.29, 4.99, 38.52], [-2.07, 5.81, 38.49], [-7.61, 5.56, 37.38], [-2.79, 8.71, 37.27], [-5.28, 6.03, 36.49], [-5.12, 8.25, 36.39], [-4.56, 3.13, 35.27], [-1.8, 7.68, 35.24], [-2.5, 5.01, 35.13], [-4.02, 7.8, 34.6], [-4.71, 5.13, 34.49], [-6.93, 4.31, 34.46], [-1.4, 4.56, 33.35], [-1.24, 6.78, 33.24], [-3.73, 4.09, 32.46], [1.09, 7.25, 32.36], [-4.45, 6.99, 31.24], [-2.23, 7.82, 31.21], [-6.51, 5.11, 31.1], [-0.02, 7.7, 30.58], [-4.26, 5.0, 30.5], [-2.06, 5.74, 30.62], [-7.64, 5.57, 29.34], [-2.68, 8.63, 29.2], [-5.54, 6.34, 28.24], [-5.22, 8.43, 28.39], [-4.46, 3.1, 27.22], [-1.51, 7.74, 27.29], [-2.07, 4.86, 27.88], [-4.26, 8.02, 26.55], [-5.14, 6.04, 26.05], [-6.92, 4.34, 26.73], [-2.22, 4.43, 25.74], [-1.93, 6.59, 25.32], [2.08, 6.12, 44.49], [-2.77, 2.83, 44.42], [2.84, 3.13, 43.45], [0.64, 2.21, 43.3], [-5.08, 10.46, 43.16], [-1.6, 2.49, 42.67], [2.58, 5.17, 42.67], [0.49, 4.21, 42.54], [-3.94, 9.9, 41.47], [1.22, 1.46, 41.42], [-6.18, 9.44, 40.47], [-6.34, 7.26, 40.39], [-1.96, 1.62, 39.3], [0.25, 2.44, 39.27], [0.95, 5.11, 39.16], [-7.48, 7.7, 38.63], [3.17, 4.99, 38.52], [-9.53, 5.81, 38.49], [-0.15, 5.56, 37.38], [-0.3, 3.34, 37.27], [2.18, 6.03, 36.49], [-2.63, 2.87, 36.39], [-7.04, 8.5, 35.27], [0.68, 2.3, 35.24], [-4.99, 10.38, 35.13], [-1.53, 2.42, 34.6], [2.74, 5.13, 34.49], [0.52, 4.31, 34.46], [-3.88, 9.93, 33.35], [1.24, 1.41, 33.24], [3.73, 4.09, 32.46], [-6.37, 7.25, 32.36], [-1.96, 1.62, 31.24], [0.25, 2.44, 31.21], [0.95, 5.11, 31.1], [-7.48, 7.7, 30.58], [3.1, 4.97, 30.5], [-9.52, 5.79, 30.51], [-0.29, 5.44, 29.28], [-0.05, 3.18, 29.06], [2.03, 5.89, 28.28], [-2.82, 2.77, 28.52], [2.85, 3.41, 27.32], [0.54, 2.45, 26.99], [-0.01, 0.06, 26.98], [-1.67, 2.35, 26.72], [2.82, 5.31, 26.38], [0.04, 4.15, 25.53], [-8.46, 4.66, 25.4], [-7.12, 6.47, 25.3]], "relaxed_positions_A": [[-0.1, 6.11, 6.88], [-7.56, 4.64, 6.88], [-1.86, 6.27, 6.71], [-4.35, 9.85, 6.71], [-4.97, 3.57, 8.19], [-2.48, 7.18, 8.19], [-1.89, 8.95, 8.23], [-4.38, 7.16, 8.23], [-0.01, 6.26, 9.8], [-7.47, 4.48, 9.8], [-1.91, 6.28, 9.78], [-4.39, 9.84, 9.78], [-4.98, 3.58, 11.34], [-2.49, 7.17, 11.34], [-1.9, 8.95, 11.34], [-4.39, 7.16, 11.34], [-0.01, 6.27, 12.88], [-7.47, 4.48, 12.88], [-1.91, 6.27, 12.88], [-4.39, 9.85, 12.88], [-4.98, 3.58, 14.44], [-2.49, 7.16, 14.44], [-1.91, 8.95, 14.44], [-4.39, 7.16, 14.44], [-0.01, 6.27, 15.99], [-7.47, 4.48, 15.99], [-1.91, 6.27, 15.99], [-4.39, 9.85, 15.99], [-4.98, 3.58, 17.54], [-2.49, 7.16, 17.54], [-1.91, 8.95, 17.54], [-4.39, 7.16, 17.54], [-0.01, 6.26, 19.09], [-7.46, 4.48, 19.09], [-1.91, 6.27, 19.1], [-4.38, 9.85, 19.08], [-4.97, 3.57, 20.61], [-2.49, 7.17, 20.66], [-1.9, 8.96, 20.64], [-4.4, 7.16, 20.65], [-0.01, 6.23, 22.24], [-7.46, 4.5, 22.19], [-1.91, 6.29, 22.23], [-4.39, 9.84, 22.17], [-5.1, 3.4, 23.51], [-2.52, 7.21, 23.79], [-1.91, 8.98, 23.73], [-4.39, 7.14, 23.75], [-5.07, 6.11, 6.88], [2.38, 4.64, 6.88], [-6.84, 6.27, 6.71], [0.62, 4.48, 6.71], [-4.97, 8.94, 8.19], [-7.46, 7.18, 8.19], [3.08, 3.58, 8.23], [0.59, 1.79, 8.23], [-4.98, 6.26, 9.8], [2.48, 4.48, 9.8], [-6.88, 6.28, 9.78], [0.58, 4.47, 9.78], [-4.98, 8.95, 11.34], [-7.47, 7.17, 11.34], [3.07, 3.58, 11.34], [0.58, 1.79, 11.34], [-4.98, 6.27, 12.88], [2.48, 4.48, 12.88], [-6.88, 6.27, 12.88], [0.58, 4.48, 12.88], [-4.98, 8.95, 14.44], [-7.47, 7.16, 14.44], [3.07, 3.58, 14.44], [0.58, 1.79, 14.44], [-4.98, 6.27, 15.99], [2.48, 4.48, 15.99], [-6.88, 6.27, 15.99], [0.58, 4.48, 15.99], [-4.98, 8.95, 17.54], [-7.47, 7.16, 17.54], [3.07, 3.58, 17.54], [0.58, 1.79, 17.54], [-4.98, 6.27, 19.09], [2.47, 4.47, 19.09], [-6.88, 6.27, 19.09], [0.57, 4.47, 19.1], [-4.99, 8.95, 20.6], [-7.47, 7.17, 20.65], [3.06, 3.59, 20.64], [0.58, 1.78, 20.65], [-4.99, 6.25, 22.22], [2.46, 4.48, 22.22], [-6.88, 6.28, 22.22], [0.58, 4.46, 22.24], [-5.15, 8.76, 23.45], [-7.53, 7.25, 23.76], [3.06, 3.61, 23.73], [0.58, 1.76, 23.77], [-0.1, 0.73, 6.88], [-2.59, 4.64, 6.88], [3.11, 6.27, 6.71], [-4.35, 4.48, 6.71], [0.0, 3.57, 8.19], [-2.48, 1.8, 8.19], [-1.89, 3.58, 8.23], [0.59, 7.16, 8.23], [-0.01, 0.89, 9.8], [-2.49, 4.48, 9.8], [3.06, 6.28, 9.78], [-4.39, 4.47, 9.78], [-0.01, 3.58, 11.34], [-2.49, 1.79, 11.34], [-1.9, 3.58, 11.34], [0.58, 7.16, 11.34], [-0.01, 0.9, 12.88], [-2.49, 4.48, 12.88], [3.07, 6.27, 12.88], [-4.39, 4.48, 12.88], [-0.01, 3.58, 14.44], [-2.49, 1.79, 14.44], [-1.91, 3.58, 14.44], [0.58, 7.16, 14.44], [-0.01, 0.9, 15.99], [-2.49, 4.48, 15.99], [3.07, 6.27, 15.99], [-4.39, 4.48, 15.99], [-0.01, 3.58, 17.54], [-2.49, 1.79, 17.54], [-1.91, 3.58, 17.54], [0.58, 7.16, 17.54], [-0.0, 0.9, 19.09], [-2.49, 4.48, 19.08], [3.07, 6.26, 19.07], [-4.39, 4.48, 19.08], [-0.01, 3.57, 20.67], [-2.5, 1.79, 20.6], [-1.91, 3.58, 20.62], [0.58, 7.15, 20.64], [0.01, 0.91, 22.24], [-2.47, 4.5, 22.17], [3.09, 6.24, 22.15], [-4.38, 4.48, 22.19], [0.02, 3.51, 23.8], [-2.57, 1.92, 23.46], [-1.82, 3.54, 23.6], [0.65, 7.19, 23.69], [-5.38, 6.12, 44.5], [-5.26, 8.2, 44.44], [-4.62, 3.14, 43.46], [-1.85, 7.59, 43.31], [-2.6, 5.1, 43.17], [-4.09, 7.87, 42.68], [-4.88, 5.18, 42.68], [-6.97, 4.21, 42.55], [-1.46, 4.54, 41.48], [-1.27, 6.84, 41.43], [-3.69, 4.07, 40.48], [1.11, 7.26, 40.4], [-4.45, 7.0, 39.31], [-2.24, 7.82, 39.28], [-6.51, 5.12, 39.17], [-0.02, 7.7, 38.65], [-4.29, 4.99, 38.53], [-2.08, 5.82, 38.5], [-7.61, 5.57, 37.39], [-2.79, 8.72, 37.28], [-5.28, 6.03, 36.5], [-5.12, 8.25, 36.4], [-4.56, 3.13, 35.28], [-1.81, 7.68, 35.25], [-2.51, 5.02, 35.14], [-4.02, 7.8, 34.61], [-4.72, 5.14, 34.5], [-6.94, 4.32, 34.48], [-1.4, 4.57, 33.36], [-1.25, 6.79, 33.25], [-3.73, 4.1, 32.47], [1.08, 7.25, 32.37], [-4.45, 7.0, 31.25], [-2.24, 7.82, 31.23], [-6.51, 5.12, 31.11], [-0.02, 7.7, 30.59], [-4.28, 5.0, 30.51], [-2.05, 5.74, 30.64], [-7.64, 5.58, 29.36], [-2.67, 8.65, 29.23], [-5.51, 6.33, 28.28], [-5.2, 8.41, 28.45], [-4.47, 3.1, 27.27], [-1.52, 7.75, 27.32], [-2.07, 4.85, 27.9], [-4.23, 8.01, 26.61], [-5.15, 6.05, 26.08], [-6.91, 4.36, 26.75], [-2.21, 4.44, 25.74], [-1.93, 6.59, 25.34], [2.07, 6.12, 44.5], [-2.78, 2.83, 44.44], [2.84, 3.14, 43.46], [0.64, 2.21, 43.31], [-5.09, 10.47, 43.17], [-1.61, 2.5, 42.68], [2.58, 5.18, 42.68], [0.49, 4.21, 42.55], [-3.95, 9.91, 41.48], [1.21, 1.47, 41.43], [-6.18, 9.44, 40.48], [-6.35, 7.26, 40.4], [-1.96, 1.63, 39.31], [0.25, 2.45, 39.28], [0.95, 5.12, 39.17], [-7.48, 7.7, 38.65], [3.17, 4.99, 38.53], [-9.54, 5.82, 38.5], [-0.15, 5.57, 37.39], [-0.31, 3.35, 37.28], [2.17, 6.03, 36.5], [-2.64, 2.88, 36.4], [-7.05, 8.51, 35.28], [0.68, 2.31, 35.25], [-4.99, 10.39, 35.14], [-1.53, 2.43, 34.61], [2.74, 5.14, 34.5], [0.52, 4.32, 34.48], [-3.89, 9.94, 33.36], [1.24, 1.41, 33.25], [3.72, 4.1, 32.47], [-6.37, 7.25, 32.37], [-1.96, 1.63, 31.25], [0.25, 2.45, 31.23], [0.95, 5.12, 31.11], [-7.48, 7.7, 30.59], [3.09, 4.98, 30.51], [-9.52, 5.8, 30.54], [-0.31, 5.44, 29.29], [-0.06, 3.19, 29.08], [2.04, 5.89, 28.3], [-2.82, 2.76, 28.55], [2.91, 3.39, 27.35], [0.53, 2.45, 27.01], [0.01, 0.08, 27.02], [-1.65, 2.34, 26.74], [2.84, 5.3, 26.42], [0.04, 4.15, 25.54], [-8.47, 4.66, 25.43], [-7.14, 6.48, 25.33]], "largest_force_eV_per_A": 0.049}, "notes_on_the_results": {"warnings": ["The joined cell has rearranged, moving an atom of O in Bi₂O₃ by 1.6 Å, and another search could end elsewhere.", "The comparison with measurements had no search of the whole zone, and took every spin–orbit shift from r²SCAN, so it doesn't test how the edges of Bi₂O₃ are found here."]}, "run_times": ["structure search with the learned potential PET-MAD and D3 (244 atoms): 637 s on 16 vCPUs (AMD EPYC).", "r²SCAN+rVV10 potentials and edges of a bulk crystal in our DFT code, 2 runs (4 to 20 atoms): 4 to 8 s each on 16 vCPUs (AMD EPYC).", "HSE06 band edges of a bulk crystal in our DFT code (4 atoms): 8 s on 16 vCPUs (Intel Xeon).", "HSE06 band edges of a bulk crystal in our DFT code (20 atoms): 19 s on 60 vCPUs (Intel Xeon).", "r²SCAN+rVV10 relaxation of a slab in our DFT code, 3 runs (100 to 244 atoms): 73 to 272 s each on 16 vCPUs (AMD EPYC, Intel Xeon).", "r²SCAN+rVV10 single point of a slab in our DFT code, 3 runs (100 to 244 atoms): 33 to 222 s each on 16 vCPUs (AMD EPYC).", "HSE06 band edges of AlN, at listed points and over the zone, in our DFT code (4 atoms): 10 s on 16 vCPUs (AMD EPYC).", "HSE06 band edges of Bi₂O₃, at listed points and over the zone, in our DFT code (20 atoms): 18 s on 16 vCPUs (AMD EPYC).", "HSE06 band edges of Bi₂O₃ over the zone, without and with spin–orbit coupling, each started from r²SCAN, in our DFT code (20 atoms): 169 s on 16 vCPUs (Intel Xeon)."]}